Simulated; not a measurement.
{"formula": "BaMg2MnH8", "space_group": "P4_2/mmc", "property": "magnetic ground state among collinear orders", "method": {"name": "r²SCAN", "program": "dft", "known_error": "On insulators without a U in our tests, it told rightly whether a magnet has a net moment or is an antiferromagnet in 124 of 135, missed measured ordered moments by 0.4 μB on average, and gave an order to 9 of 22 that really have none. Its competing phases and elements may have used any of our builds. Put on one zero, their energies agreed within 0.13 meV per atom in nine of ten, but about one magnetic run in fifty ended in another state."}, "notes": ["The moments are spins alone, and a site's is that within a sphere whose radius is about 0.4 of its atom's shortest bond."], "caution": "Some of these results are doubtful; see the notes after them.", "structure": {"cell": {"a": 4.922, "c": 10.556}, "sites": [["Ba", "2c", 0, 0.5, 0], ["Mg", "4i", 0, 0.5, 0.3562], ["Mn", "2e", 0, 0, 0.25], ["H", "4g", 0, 0, 0.0967], ["H", "4k", 0.2499, 0.5, 0.5], ["H", "8n", 0.2353, 0.2353, 0.25]], "relaxed_in": "r²SCAN", "starting_structure": "a guess, made by putting other elements into another crystal's structure, and relaxing or resizing it with learned potentials"}, "values": {"magnetic_order": "antiferromagnetic", "kind_of_order_is_decided_in_this_method": true, "net_moment_μB_per_formula_unit": 0.0, "site_moments_μB": {"Mn": [0.77, -0.77]}, "list_of_orders_from_another_structure_or_filling": [{"order": "spins opposed in half of the Mn–Mn pairs at 4.92 Å and half at 5.27 Å", "energy_meV_per_magnetic_atom": -144}, {"order": "the ground state's order (spins opposed in all of the Mn–Mn pairs at 4.92 Å and half at 5.27 Å)", "energy_meV_per_magnetic_atom": -144}, {"order": "spins opposed in half of the Mn–Mn pairs at 4.92 Å and none at 5.27 Å", "energy_meV_per_magnetic_atom": -143}, {"order": "spins opposed in half of the Mn–Mn pairs at 4.92 Å and all at 5.27 Å", "energy_meV_per_magnetic_atom": -142}, {"order": "parallel spins", "energy_meV_per_magnetic_atom": 0}]}, "ground_state": {"method": "r²SCAN", "program": "dft", "energy_above_hull_meV_per_atom": 8}, "notes_on_the_results": {"notes": ["By their coarse meshes of k-points, the list's energies can be several meV off.", "The crystal lies 8 meV per atom above another structure of this formula, one from our own calculations in space group P-3m1.", "Spins are opposed in all of the Mn–Mn pairs at 4.92 Å and in half at 5.28 Å. The spins form (111) layers 1.7 Å apart, two up and two down.", "This is the lowest state found from 16 collinear starts. The list's distances and energies, per Mn, are from rougher runs with fewer k-points, on the structure to which parallel spins first relaxed. With the two compared states relaxed and with the full k-points, this state lies 4.5 meV per Mn below parallel spins. The order that is lowest in the list ends 0.3 meV per Mn above this one. The list leaves out further states, from −140 up. In the list, the state at 0 is a metal.", "Parallel spins gain 176 meV per Mn by a distortion that changes the crystal's symmetry, to which an opposed order led, and the comparison allows for that.", "In its magnetic order, a distortion strains the crystal by up to 0.4% and shifts atoms by up to 0.10 Å, which is averaged out in the structure that is given.", "The list is from before parallel spins gained 176 meV per Mn, so its differences hold much of that gain, and aren't couplings of the spins.", "Without a U, the gap in r²SCAN of a compound with moments on an open d shell can be several times too narrow."]}}